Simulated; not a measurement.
{"formula": "Sb2OTe2", "space_group": "C2/m", "property": "Seebeck coefficient against doping and temperature", "of": {"carriers": "electrons"}, "method": {"name": "Boltzmann equation at a constant relaxation time, on HSE06's bands with spin–orbit coupling, as our own script fitted them to its levels and r²SCAN's", "program": "The DFT code and BoltzTraP2 26.3.1", "known_error": "In our tests on 16 doped crystals with gaps under 1 eV in r²SCAN, it missed 66 measured coefficients by 20 μV/K in the median, and nine in ten by under 70. Our checks add no k-points between the lines that a note describes, so a value can occasionally be off by several times what they show, above all where many bands cross near an edge, as in a supercell."}, "notes": ["The undoped values hang on the gap, and the coefficient above all on the assumption that electrons and holes have the same relaxation time. At 300 K they hold only for a perfect crystal, since a real one's defects can outnumber so few carriers.", "Each mass is that of one parabolic band with as many electrons and the same conductivity or Seebeck coefficient. Those are of the electrons alone, and count the undoped crystal's own among them.", "While one sign of carrier conducts, the coefficient depends on how the relaxation time changes with energy, and not on its length. The second set of values has scattering in proportion to the density of states, which in doped crystals missed measurements by more, nearly always falling short, and sometimes had the wrong sign.", "The highest power factor is sought among the dopings of 10¹⁷ to 10²¹ per cm³ that give the coefficient the carriers' own sign, and leave the Fermi level within 0.5 eV of the gap.", "Doping only moves the Fermi level in the static crystal's bands, which is crude at 10²¹ per cm³. Phonon drag and polarons are left out, and whether the crystal can be so doped or so heated isn't calculated.", "The remaining notes are on the crystal's structure and ground state.", "The ground state's two gaps alone don't show whether spin–orbit coupling has inverted the bands.", "Without spin–orbit coupling, a narrow gap in r²SCAN+rVV10 of a compound of Sb, Te, Hg or Tl can be too wide as well as too narrow."], "caution": "Some of these results are doubtful; see the notes after them.", "structure": {"cell": {"a": 12.039, "b": 4.227, "c": 11.207, "beta": 103.61}, "sites": [["Sb", "4i", 0.1138, 0, 0.3781], ["Sb", "4i", 0.2087, 0, 0.8801], ["O", "4i", 0.2591, 0, 0.0641], ["Te", "4i", 0.351, 0, 0.4078], ["Te", "4i", 0.4268, 0, 0.8213]], "relaxed_in": "r²SCAN+rVV10", "starting_structure": "a guess, made by putting other elements into another crystal's structure, and relaxing or resizing it with learned potentials"}, "values": {"net_doping_per_cm3": [1e+18, 1e+19, 1e+20, 1e+21], "seebeck_coefficient_microvolt_per_K": {"300 K": [-506, -311, -126, -11], "600 K": [-196, -316, -181, -21], "900 K": [-135, -172, -199, -32]}, "seebeck_coefficient_with_scattering_by_density_of_states_microvolt_per_K": {"300 K": [-474, -281, -112, -11], "600 K": [-308, -336, -184, -22], "900 K": [-260, -269, -216, -31]}, "seebeck_coefficient_by_axis_microvolt_per_K": {"best conducting": {"300 K": [-509, -312, -128, -10], "600 K": [-413, -364, -184, -21], "900 K": [-312, -307, -210, -31]}, "second": {"300 K": [-492, -302, -120, -15], "600 K": [403, -163, -176, -29], "900 K": [334, 108, -156, -42]}, "third": {"300 K": [-468, -292, -84, null], "600 K": [162, 190, -106, null], "900 K": [166, 335, 90, null]}}, "conductivity_over_relaxation_time_1e18_per_ohm_m_s": {"300 K": [0.1, 1.0, 9.8, 77], "600 K": [0.59, 1.1, 9.2, 77], "900 K": [2.8, 3.1, 9.3, 76]}, "conductivity_over_relaxation_time_by_axis_1e18_per_ohm_m_s": {"best conducting": {"300 K": [0.27, 2.7, 26, 210], "600 K": [1.2, 2.9, 25, 210], "900 K": [5.8, 7.0, 25, 210]}, "second": {"300 K": [0.024, 0.24, 2.2, 19], "600 K": [0.29, 0.3, 2.0, 19], "900 K": [1.4, 1.2, 2.1, 19]}, "third": {"300 K": [0.011, 0.11, 0.93, null], "600 K": [0.25, 0.19, 0.64, null], "900 K": [1.3, 1.2, 0.71, null]}}, "undoped_seebeck_coefficient_microvolt_per_K": {"300 K": -243, "600 K": -158, "900 K": -130}, "undoped_seebeck_coefficient_with_scattering_by_density_of_states_microvolt_per_K": {"300 K": -312, "600 K": -288, "900 K": -258}, "undoped_seebeck_coefficient_by_axis_microvolt_per_K": {"best conducting": {"300 K": -694, "600 K": -410, "900 K": -312}, "second": {"300 K": 608, "600 K": 402, "900 K": 333}, "third": {"300 K": 341, "600 K": 207, "900 K": 172}}, "undoped_conductivity_over_relaxation_time_1e18_per_ohm_m_s": {"300 K": 0.0069, "600 K": 0.55, "900 K": 2.8}, "undoped_conductivity_over_relaxation_time_by_axis_1e18_per_ohm_m_s": {"best conducting": {"300 K": 0.013, "600 K": 1.1, "900 K": 5.7}, "second": {"300 K": 0.0042, "600 K": 0.32, "900 K": 1.4}, "third": {"300 K": 0.0036, "600 K": 0.26, "900 K": 1.3}}, "undoped_carriers_of_each_sign_per_cm3": {"300 K": 4.5e+16, "600 K": 4.1e+18, "900 K": 2.2e+19}, "fermi_level_above_the_conduction_band_bottom_eV": {"300 K": [-0.09, -0.03, 0.05, 0.49], "600 K": [-0.15, -0.1, 0.03, 0.49], "900 K": [-0.14, -0.12, 0.0, 0.49]}, "conductivity_mass_in_electron_masses": {"300 K": [0.27, 0.28, 0.29, 0.36], "600 K": [0.3, 0.3, 0.31, 0.37], "900 K": [0.31, 0.31, 0.32, 0.37]}, "seebeck_mass_in_electron_masses": {"300 K": [1.1, 1.1, 1.0, 0.35], "600 K": [0.94, 0.94, 0.88, 0.36], "900 K": [0.81, 0.81, 0.77, 0.36]}, "highest_power_factor_over_relaxation_time_1e10_W_per_m_K2_s": {"300 K": 16, "600 K": 30, "900 K": 40}, "doping_at_that_power_factor_per_cm3": {"300 K": 6e+19, "600 K": 1e+20, "900 K": 2e+20}, "seebeck_coefficient_at_that_power_factor_microvolt_per_K": {"300 K": -160, "600 K": -169, "900 K": -160}, "gap_of_these_bands_eV": 0.35}, "ground_state": {"method": "r²SCAN+rVV10", "program": "dft", "energy_above_hull_meV_per_atom": 50, "magnetic_order": "none"}, "notes_on_the_results": {"notes": ["The bands are r²SCAN's, corrected by a fit to HSE06's own levels at 37 k-points. Near the edges the fit misses a point that is left out of it by about 4 meV, on average.", "The bands have a gap of 0.35 eV, against a gap of 0.18 eV in r²SCAN with spin–orbit coupling. HSE06 was made self-consistent on a thin k-mesh, which can widen a narrow gap by about 0.05 eV.", "Within 0.3 eV of their bottom, the conduction bands have minima at a point near k = (1, 0.19, −0.5) (2 valleys). Here k is in the reciprocal axes of the conventional cell. Valleys with a barrier of under 15 meV between them count as one. Where two bands cross, the interpolation can make the crossing look like a valley.", "The sums count the calculated bands' states within 1.2 eV of the band edges, with BoltzTraP2's limit on the Fermi function's argument (fd._FD_XMAX) set to 60. For the second set, our script finds the mean squared velocity at each energy in bins of 0.005 meV, on up to eight randomly shifted k-meshes.", "BoltzTraP2 interpolated the bands from 1,720 k-points that symmetry leaves distinct, and misses further points near the edges by about 1 meV. The crystal's lattice planes lie up to 10.9 Å apart, so each k-point near a band edge was put on a line of 16 across the zone, at right angles to those planes. As a check, the sums were repeated with lines of half as many, and with a Fourier series that is smoother from one line to the next, each time with other random shifts. That changes the given tables of Seebeck coefficients and conductivities by 1% or less, with a coefficient's size taken as at least 86 μV/K and at most 500. The values along an axis are null wherever it conducts under 2% as well as the best, since the fit's errors of a few meV can exceed the bands' own dispersion along it.", "The undoped crystal's own electrons and holes change the coefficient by 10 μV/K or more up to 10¹⁹ per cm³ at 600 K and up to 10²⁰ at 900 K, and the second set's often at heavier doping and lower temperature too. Those values hang on the gap, and on giving electrons and holes the same relaxation time.", "The values without an axis are for grains of all orientations side by side. In so low a symmetry the axes are the conductivity's principal ones, which are found anew at each doping and temperature. It can conduct under 5% as well along the third as it does at best, so the coefficient there is of little use, and a few carriers of the other sign can set it."]}, "run_times": {"this_property": ["r²SCAN single point, 2 runs (10 atoms): 10 s (36 k-points) and 22 s (150 k-points) on 4 vCPUs (AMD EPYC).", "r²SCAN single point with band energies, 2 runs (10 atoms, 96 k-points): 9 s (bands at 51 k-points) and 17 s (bands at 159 k-points) on 16 vCPUs (AMD EPYC).", "r²SCAN+SOC single point with band energies, 13 runs (10 atoms, 80 k-points): from 19 s (bands at 4 k-points) to 67 s (bands at 85 k-points) on 16 vCPUs (Intel Xeon), summing to 8.9 min.", "Gaussian-process model of a hybrid's correction to the bands, 3 runs: 3 to 5 s each on 4 vCPUs (Intel Xeon), summing to 12 s.", "HSE06+SOC single point with band energies, 2 runs (10 atoms, 16 k-points, light settings): 2.0 min (bands at 12 k-points) and 3.3 min (bands at 18 k-points) on 16 vCPUs (Intel Xeon).", "r²SCAN+SOC single point with band energies, 9 runs (10 atoms, 80 k-points): from 49 s (bands at 111 k-points) to 3.9 min (bands at 112 k-points) on 16 vCPUs (Intel Xeon), summing to 19 min.", "BoltzTraP2, band interpolation and Boltzmann transport, 3 runs (10 atoms, 7 bands): from 47 s (1,116 irreducible k-points) to 73 s (1,720 irreducible k-points) on 4 vCPUs (AMD EPYC), summing to 2.8 min.", "BoltzTraP2, band interpolation and search for valleys (10 atoms, 7 bands, 721 irreducible k-points): 33 s on 4 vCPUs (AMD EPYC).", "Together these used 9.3 vCPU-hours."]}}